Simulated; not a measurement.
{"material": "Pnma Ni₂Si(001) on Pbcn ZnTa₂O₆(010)", "family": "metals on semiconductors and insulators", "design": {"substrate": "ZnTa2O6", "film": "Ni2Si", "fit": 1}, "method": "Our DFT code. r²SCAN+rVV10 with PAW at 480 eV and a dipole correction, on two stoichiometric slabs that meet at one interface, in vacuum. A metal's slab is about 12 Å thick, and another's about 18 to 22 Å, or less in the densest crystals. The learned potential PET-MAD, with D3, thins the strained film, relaxes each slab's far face, and searches the placings of a few stored endings. It moves a magnetic metal, and some other magnets, only as a whole, and those thin as a usual metal does. For up to three pairs of endings, DFT then relaxes up to 6 Å on each side of the interface, with the rest of the film rigid, and the same atoms of each slab alone. The values are those of the pair with the highest work of separation less the cost of its two cuts, which is the potential's less what the bare slabs gain in DFT. Band edges are the unstrained bulk crystals' in HSE06, plus spin–orbit shifts from r²SCAN in VASP where an element is as heavy as Cu (in a magnet, only with Se, Br, Te or I). They are lined up by the atoms' potentials in each slab's middle, and followed to the interface along any field there. Where a metal's carriers enter r²SCAN's own bands, they are read just behind the relaxed atoms. The crystals were relaxed once beforehand in VASP's r²SCAN+rVV10, and PET-MAD ranked their faces.", "check_against_measurements": {"summary": "The barriers were compared with published measurements on 249 pairs, whatever face was measured and with a pair's two barriers related by its measured gap, and were 0.45 eV off for electrons and 0.53 for holes (root mean square), with the largest misses on wide gaps. Their differences between two substrates under one metal beat predicting none, though for electrons only narrowly without the gaps of over 5 eV, but those between two metals on one substrate didn't: they were 0.44 eV off against 0.38, though 70% of those measured at 0.2 eV or more had the right sign. The works were compared with those of 62 pairs, mostly from liquid drops on ceramics or glass and then raised by 28% (the median by which the solid metals' calculated surface energies exceed their liquids' measured surface tensions), and were 0.76 J/m² too high on average, most of all on nitrides, SiC and diamond, and their differences were worse than predicting none (1.04 against 0.54 J/m²). The dipole is unchecked. Where two metals' barriers were calculated to differ by 0.65 eV or more, the measured difference was typically a third of that, so a ranking of metals is the calculation's, and may not hold in real contacts. The 25 electron barriers that were calculated at 0.6 eV or less, with 1.5 eV or more for holes, were 0.5 eV too low on average. About a fifth of the library was added after this comparison: most of its magnets, ordered alloys and semimetals, every crystal of over 24 atoms, and those with Pr, Nd or a noble gas. Eleven electron barriers with those metals, seven of them Cr's, were then 0.77 eV off, or 0.43 without Cr on BN, which was 2.2 eV too low. Three more were stopped unfinished.", "properties": {"electron barrier": {"bar": "missed, with an error in a change of substrate of 0.63 eV, against a bar of 0.40 and 1.31 for predicting no change", "least_change_taken_as_resolved": "0.65 eV"}, "hole barrier": {"bar": "missed, with an error in a change of substrate of 0.80 eV, against a bar of 0.40 and 1.71 for predicting no change", "least_change_taken_as_resolved": "0.8 eV"}}, "failed": {"a barrier's change between two metals on one substrate": "an error of 0.44 eV, against a bar of 0.40 and 0.38 for predicting no change", "work of separation": "an error in a change of 1.04 J/m², against a bar of 0.45 and 0.54 for predicting no change"}}, "known_limit": "Against measurements of liquid metals on crystals with a gap, this method's works of separation did worse than predicting no change. They are those of ideal, clean faces, and can be many times the measured ones, above all on diamond, SiC and nitrides.", "no_result": "The band edges of bulk ZnTa₂O₆ couldn't be calculated, so no DFT was run on the interface. The electrons did not reach self-consistency.", "run_times": ["r²SCAN+rVV10 potentials and edges of a bulk crystal in our DFT code (36 atoms): 16 s on 16 vCPUs (Intel Xeon).", "HSE06 band edges of a bulk crystal in our DFT code (36 atoms): 21 s on 60 vCPUs (AMD EPYC).", "a step, with no result: 999 s on 16 vCPUs (AMD EPYC).", "structure search with the learned potential PET-MAD and D3 (258 atoms): 452 s on 16 vCPUs (AMD EPYC)."]}